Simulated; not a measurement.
{"series": "Single impacts of Ar at 25 eV on a rearranged form of amorphous Si₃N₄ with F and NH, along the normal", "what_changes": "the aim", "about": "These values are gathered from the members' own records, and the series may have further members that aren't given here. A pair of members is compared in the methods that have both. The methods disagree on it if two put it in opposite orders, each by more than any stated margin, and it's otherwise too close to tell if one is within that margin. Signs are counted likewise. A percentage is null where the mean size is within the margin. Agreement between methods doesn't show that they're right.", "quantities": [{"quantity": "the share of its energy that the projectile takes away, in %", "methods_and_checks": ["Each value is from one trajectory of a neutral atom into a slab at rest, by Born–Oppenheimer dynamics in VASP in the functional that is named. It hasn't been checked against measurements. The periodic cells are small, which can change what leaves and the damage. Such cells were tested against much larger ones with Ar, on a learned potential. Where either cell lost an atom off its top, both lost as many in about 70%. The counts of broken bonds differed by 28% of their mean. Bonds are judged by distance."], "members": [{"member": "a point 0.1 Å from the highest Si atom", "note": "In r²SCAN: The Ar is reflected, and keeps 2.84 eV (11.4% of its energy). Nothing else leaves within 308 fs. Once relaxed, atoms of the slab that have moved by over 1 Å: 2 F (the deepest began 0.3 Å beneath the host's top), of which 1 took a like atom's place. The furthest move is 3.01 Å. Bonds between its remaining atoms that are broken: 1 Si–F. New ones: 1 Si–F (1.63 Å).", "r²SCAN": 11.4}, {"member": "a point 0.1 Å from the middle of the widest gap between the top atoms", "note": "In r²SCAN: The Ar is reflected, and keeps 2.10 eV (8.4% of its energy). Nothing else leaves within 301 fs. No bond is left broken or new. Its own record lists a doubt.", "r²SCAN": 8.4}, {"member": "point 1 of an evenly scattered sequence", "note": "In r²SCAN: The Ar is reflected, and keeps 2.62 eV (10.5% of its energy). Nothing else leaves within 318 fs. No bond is left broken or new. Its own record lists a doubt.", "r²SCAN": 10.5}, {"member": "point 2 of an evenly scattered sequence", "note": "In r²SCAN: The Ar is reflected, and keeps 1.61 eV (6.4% of its energy). Nothing else leaves within 333 fs. No bond is left broken or new. Its own record lists a doubt.", "r²SCAN": 6.4}]}, {"quantity": "the projectile's greatest depth beneath the host's highest atom, in Å", "methods_and_checks": ["Each value is from one trajectory of a neutral atom into a slab at rest, by Born–Oppenheimer dynamics in VASP in the functional that is named. It hasn't been checked against measurements."], "members": [{"member": "a point 0.1 Å from the highest Si atom", "r²SCAN": -0.46}, {"member": "a point 0.1 Å from the middle of the widest gap between the top atoms", "note": "Its own record lists a doubt.", "r²SCAN": 2.59}, {"member": "point 1 of an evenly scattered sequence", "note": "Its own record lists a doubt.", "r²SCAN": 0.18}, {"member": "point 2 of an evenly scattered sequence", "note": "Its own record lists a doubt.", "r²SCAN": 2.57}]}, {"quantity": "the greatest kinetic energy of any of the slab's atoms, in eV", "methods_and_checks": ["Each value is from one trajectory of a neutral atom into a slab at rest, by Born–Oppenheimer dynamics in VASP in the functional that is named. It hasn't been checked against measurements."], "members": [{"member": "a point 0.1 Å from the highest Si atom", "r²SCAN": 12.33}, {"member": "a point 0.1 Å from the middle of the widest gap between the top atoms", "note": "Its own record lists a doubt.", "r²SCAN": 8.28}, {"member": "point 1 of an evenly scattered sequence", "note": "Its own record lists a doubt.", "r²SCAN": 4.25}, {"member": "point 2 of an evenly scattered sequence", "note": "Its own record lists a doubt.", "r²SCAN": 5.47}]}, {"quantity": "the potential energy at the step with the greatest force on the projectile, in eV", "methods_and_checks": ["Single points in VASP on structures from one r²SCAN trajectory for each member, counted from the slab at rest and the projectile far away. All the methods share those structures, and what an impact leaves is partly chance, so their agreement doesn't make a jump between members a trend. No such energy has been checked against a measurement."], "members": [{"member": "a point 0.1 Å from the highest Si atom", "r²SCAN": 7.79, "r²SCAN+rVV10": 7.7, "PBEsol": 7.42, "RPBE": 8.12}, {"member": "a point 0.1 Å from the middle of the widest gap between the top atoms", "note": "Its own record lists a doubt.", "r²SCAN": 8.23, "r²SCAN+rVV10": 8.04, "PBEsol": 7.65, "RPBE": 8.6}, {"member": "point 1 of an evenly scattered sequence", "note": "Its own record lists a doubt.", "r²SCAN": 12.32, "r²SCAN+rVV10": 12.14, "PBEsol": 11.61, "RPBE": 12.88}, {"member": "point 2 of an evenly scattered sequence", "note": "Its own record lists a doubt.", "r²SCAN": 8.04, "r²SCAN+rVV10": 7.87, "PBEsol": 7.47, "RPBE": 8.52}], "agreement": {"margin": 0.2, "all methods": {"on_each_member's_sign": {"agree": 4, "disagree": 0}, "on_each_pair's_order": {"agree": 4, "disagree": 0, "too_close_to_tell": 2}}, "r²SCAN+rVV10 against r²SCAN": {"on_each_member's_sign": {"agree": 4, "disagree": 0}, "on_each_pair's_order": {"agree": 4, "disagree": 0, "too_close_to_tell": 2}, "mean_difference": -0.157, "mean_absolute_difference_as_percent_of_the_mean_size": 1.7, "mean_absolute_difference_in_changes_between_members_as_percent_of_their_mean_size": 2.2}, "PBEsol against r²SCAN": {"on_each_member's_sign": {"agree": 4, "disagree": 0}, "on_each_pair's_order": {"agree": 4, "disagree": 0, "too_close_to_tell": 2}, "mean_difference": -0.558, "mean_absolute_difference_as_percent_of_the_mean_size": 6.1, "mean_absolute_difference_in_changes_between_members_as_percent_of_their_mean_size": 7.5}, "RPBE against r²SCAN": {"on_each_member's_sign": {"agree": 4, "disagree": 0}, "on_each_pair's_order": {"agree": 5, "disagree": 0, "too_close_to_tell": 1}, "mean_difference": 0.435, "mean_absolute_difference_as_percent_of_the_mean_size": 4.8, "mean_absolute_difference_in_changes_between_members_as_percent_of_their_mean_size": 5.8}}}]}